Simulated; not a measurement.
{"formula": "CsTiPo2", "space_group": "C2/c", "property": "band gap", "method": {"name": "HSE06, without phonons or spin–orbit coupling, but for the values that name the coupling", "program": "dft", "known_error": "In our tests on 44 magnetic insulators of 3d metals, HSE06 missed the measured gap, mostly an edge of absorption, by 0.7 eV on average, and was usually too wide."}, "notes": ["Whether the gap is direct is judged in the zone of the magnetic cell, which is twice as large as the crystal's primitive cell and folds its bands.", "HSE06 can hold up moments and open a false gap in a compound that is really a metal, as many with one d electron or a mixed valence are.", "That is with the moments along c, and is only an estimate, since a magnet's band edges may be other states in the two methods.", "The remaining notes are on the crystal's structure and ground state.", "Nearly all the compounds of Po from which the hull is built are copies of like elements' compounds, so a missing competing phase is likelier than usual.", "r²SCAN+rVV10 can choose the wrong magnetic order, or give one to a crystal that really has none."], "caution": "The crystal's structure or ground state is in some doubt; see the notes after the results.", "structure": {"cell": {"a": 8.25, "b": 13.742, "c": 6.581, "beta": 113.69}, "sites": [["Cs", "4e", 0, 0.1422, 0.25], ["Ti", "4e", 0, 0.5014, 0.25], ["Po", "8f", 0.2062, 0.3858, 0.1062]], "relaxed_in": "r²SCAN+rVV10", "starting_structure": "a guess, made by putting other elements into another crystal's structure, with its cell estimated from like compounds, by learned potentials and a fit to DFT's volumes"}, "values": {"band_gap_eV": 1.79, "gap_type": "direct", "least_direct_gap_eV": 1.79, "band_gap_with_spin_orbit_eV": 1.77}, "ground_state": {"method": "r²SCAN+rVV10", "program": "dft", "energy_above_hull_meV_per_atom": 0, "band_gap_eV": 0.95, "band_gap_with_spin_orbit_eV": 0.93, "magnetic_order": "antiferromagnetic"}, "notes_on_the_results": {"notes": ["The gap with spin–orbit coupling is HSE06's, less the 0.02 eV that the coupling takes from the gap in r²SCAN+rVV10 on this structure.", "The coupling changes the ground state's gap by at most a third, and on average narrows its direct gaps by under a third of the least one, so the bands are taken not to be inverted by it.", "The remaining notes are on the crystal's structure and ground state.", "The ground state's band edges weren't searched for again with spin–orbit coupling, so its gap with that may be too wide."]}, "run_times": {"this_property": ["HSE06 single point with band energies (16 atoms, 12 k-points, bands at 9 k-points, spin-polarised): 2.6 min on 32 vCPUs (Intel Xeon)."]}}